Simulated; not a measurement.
{"material": "P6₃/mmc Al₅C₃N(0001) on P-3m1 Pd₃P₂S₈(0001)", "family": "junctions of semiconductors and insulators", "design": {"substrate": "Pd3P2S8", "film": "Al5C3N", "fit": 1}, "method": "One abrupt interface between two stoichiometric slabs in vacuum, at 0 K, with the film strained to the substrate. Indices are on the axes of each space group's standard setting. Each crystal was relaxed beforehand in r²SCAN+rVV10 in VASP. The learned potential PET-MAD ranked its faces and endings, and with D3 chose the arrangement, and but for magnetic metals and some other magnets set the film's thinning and inner displacements and each slab's far face, which DFT holds as they are. r²SCAN+rVV10 in our DFT code (PAW, 480 eV, dipole correction) relaxed up to 6 Å on each side of the interface, and the same atoms of each slab alone, for up to three pairs of endings. The values are those of the pair with the highest work of separation less the cost of its two cuts, which is the potential's less what the bare slabs gain in DFT. Band edges are those of the unstrained bulk crystals in HSE06, plus any spin–orbit shift from r²SCAN in VASP, lined up by the atoms' potentials in each slab's middle, and followed to the interface along any field there.", "check_against_measurements": {"summary": "The valence offsets were compared with published measurements on 103 pairs, whatever face was measured, and the conduction offsets on 40, many of them derived from measured gaps. They were 0.91 and 0.93 eV off (root mean square). Half of the valence offsets were within 0.38 eV, but 19 missed by over 1 eV, and the worst by 3.9 eV. Sorted afterwards, those with a face that is said to be made neutral by a partly filled plane, or with a warning of a field, did no better than predicting no change, and those with a gap of over 6 eV were about 1.2 eV off. The work and the dipole are unchecked. About a fifth of the library was added after this comparison: most of its magnets, ordered alloys and semimetals, every crystal of over 24 atoms, and those with Pr, Nd or a noble gas.", "properties": {"valence offset": {"bar": "missed, with a mean error in a change of 0.92 eV, against a bar of 0.35 and 1.76 for predicting no change", "least_change_taken_as_resolved": "0.95 eV"}, "conduction offset": {"bar": "missed, with a mean error in a change of 0.70 eV, against a bar of 0.35 and 1.42 for predicting no change", "least_change_taken_as_resolved": "0.95 eV"}}}, "warnings": ["Nothing tests how far the two crystals would react in time, or whether this interface could be grown. Other faces, endings or oxygen contents can give very different values."], "substrate": {"formula": "Pd3P2S8", "space_group": "P-3m1", "lattice_lengths_A": [6.863, 6.863, 7.261], "face": "(0001)", "cells_in_the_ending": 1, "outer_planes_before_relaxing": "S, P at 1.9 Å, S₃ at 3.0 Å", "on_the_relaxed_bare_face": "each element's outermost atom lies at a depth of 0.0 Å for S, 1.9 Å for P and 4.3 Å for Pd", "hse06_gap_eV": 2.52, "r2scan_rvv10_gap_without_spin_orbit_coupling_eV": 1.69, "spin_orbit_coupling_included": true, "bare_ionisation_energy_eV": 7.01, "bare_electron_affinity_eV": 4.49}, "film": {"formula": "Al5C3N", "space_group": "P6_3/mmc", "lattice_lengths_A": [3.322, 3.322, 20.757], "face": "(0001)", "cells_in_the_ending": 1, "outer_planes_before_relaxing": "AlC, Al at 2.2 Å", "on_the_relaxed_bare_face": "each element's outermost atom lies at a depth of 0.0 Å for Al, 0.2 Å for C and 8.2 Å for N", "note": "The lattice lengths are the unstrained crystal's, and the bare levels the strained film's.", "hse06_gap_eV": 2.3, "r2scan_rvv10_gap_without_spin_orbit_coupling_eV": 1.8, "spin_orbit_coupling_included": false, "bare_ionisation_energy_eV": 5.23, "bare_electron_affinity_eV": 2.93}, "fit": "4 cells of Al₅C₃N(0001) on 1 of Pd₃P₂S₈(0001), with [2-1-10] along [11-20], in 40.8 Å² and 111 atoms; the film is strained by +3.3% and +3.3% in the plane and −1.3% along its normal", "values": {"valence_offset_eV": 1.43, "conduction_offset_eV": 1.21, "work_of_separation_J_per_m2": 0.12, "shortest_distance_across_A": 2.75, "interface_dipole_eV": -0.35, "alignment": "staggered (type II), with the lower conduction edge in Pd₃P₂S₈ and the higher valence edge in Al₅C₃N"}, "standard_errors": {"work_of_separation_J_per_m2": 0.01, "valence_offset_eV": 0.01, "conduction_offset_eV": 0.01, "interface_dipole_eV": 0.18, "shortest_distance_across_A": 0.13}, "definitions": {"valence_offset_eV": "The film's valence edge less the substrate's.", "conduction_offset_eV": "The film's conduction edge less the substrate's.", "work_of_separation_J_per_m2": "The energy to part the interface into two relaxed slabs, with the film still strained.", "shortest_distance_across_A": "The shortest distance between an atom of the substrate and one of the film.", "interface_dipole_eV": "How far joining raises the film's levels against the substrate's, from where a common vacuum level puts them.", "standard_errors": "Rough allowances for tied endings, a field in a slab, charge in r²SCAN's bands or a semimetal's gap on the k-mesh. They aren't statistical, and leave out the method's own error."}, "search": ["the learned potential PET-MAD, with D3's dispersion, relaxed 32 placings of 2 pairs of endings, and has a work of separation of 0.19 J/m² for this one", "Pd₃P₂S₈ ends, before relaxing and in one cell of its face, in S, P at 1.9 Å, S₃ at 3.0 Å", "Al₅C₃N ends, before relaxing and in one cell of its face, in AlC, Al at 2.2 Å"], "other_endings": ["in the same DFT with Al₅C₃N ending in AlN, AlC at 2.1 Å, which ranks 0.02 J/m² behind: valence offset +1.42 eV, conduction offset +1.19 eV, dipole +0.01 eV and work of separation 0.11 J/m², with a bare ionisation energy of 5.60 eV for Al₅C₃N and Al–S nearest across (its joined cell's furthest atom, of S, moved 0.31 Å)", "another pair of endings ties with the first, in this ranking or in the potential's alone, so its values could have come first"], "bonding": "shortest distance across 2.75 Å (Al–S, the film's atom first); contacts within 1.17 times their covalent radii and 0.7 Å of both atoms' shortest: none", "structure": {"cell_A": [[6.863, 0.0, 0.0], [-3.432, 5.944, 0.0], [0.0, 0.0, 57.6]], "symbols": "S P S S S Pd Pd Pd S S S P S S P S S S Pd Pd Pd S S S P S S P S S S Pd Pd Pd S S S P S Al N Al C Al C Al C Al Al N Al C Al C Al C Al Al N Al C Al C Al C Al Al N Al C Al C Al C Al Al N Al C Al C Al C Al Al N Al C Al C Al C Al Al N Al C Al C Al C Al Al N Al C Al C Al C Al", "substrate_atoms": 39, "positions_from_the_learned_potential_A": [[3.43, 1.98, 6.68], [3.43, 1.99, 8.58], [3.43, 3.82, 9.65], [1.84, 1.07, 9.65], [5.02, 1.07, 9.65], [-1.71, 2.98, 11.0], [1.71, 2.98, 11.0], [3.43, 0.0, 11.0], [0.0, 2.13, 12.35], [1.58, 4.88, 12.35], [-1.59, 4.88, 12.36], [-0.0, 3.96, 13.42], [3.43, 1.98, 13.94], [-0.0, 3.96, 15.32], [3.43, 1.98, 15.85], [3.43, 3.81, 16.9], [1.85, 1.07, 16.9], [5.02, 1.07, 16.9], [5.15, 2.97, 18.26], [1.72, 2.97, 18.26], [3.43, 0.0, 18.26], [-0.0, 2.13, 19.62], [1.59, 4.88, 19.62], [-1.59, 4.88, 19.62], [-0.0, 3.96, 20.68], [3.43, 1.98, 21.2], [-0.0, 3.96, 22.58], [3.43, 1.98, 23.11], [3.42, 3.81, 24.19], [1.85, 1.07, 24.19], [5.02, 1.05, 24.16], [5.13, 2.95, 25.52], [1.72, 2.96, 25.55], [3.43, 0.01, 25.52], [-0.01, 2.12, 26.92], [1.58, 4.88, 26.93], [-1.63, 4.89, 26.82], [-0.07, 3.99, 27.89], [-0.43, 4.17, 29.79], [0.44, 1.65, 50.78], [0.44, 3.63, 50.92], [0.44, 3.63, 48.92], [0.44, 1.65, 48.62], [0.44, 1.65, 46.71], [0.44, 3.63, 45.73], [2.16, 2.64, 44.75], [2.16, 2.64, 42.83], [0.44, 3.63, 42.56], [2.15, 2.64, 40.6], [0.44, 3.63, 40.6], [0.44, 3.63, 38.65], [2.15, 2.64, 38.38], [2.16, 2.64, 36.46], [0.44, 3.63, 35.51], [0.44, 1.68, 34.48], [0.44, 1.65, 32.54], [0.44, 3.63, 32.19], [3.87, 1.65, 50.78], [3.87, 3.63, 50.92], [3.87, 3.63, 48.92], [3.87, 1.65, 48.62], [3.87, 1.65, 46.71], [3.87, 3.63, 45.73], [-1.28, 2.64, 44.75], [-1.28, 2.64, 42.83], [3.87, 3.63, 42.56], [-1.28, 2.64, 40.6], [3.87, 3.63, 40.6], [3.87, 3.63, 38.65], [-1.28, 2.64, 38.38], [-1.28, 2.64, 36.46], [3.87, 3.63, 35.5], [3.87, 1.65, 34.49], [3.87, 1.65, 32.55], [3.87, 3.64, 32.35], [-1.28, 4.62, 50.78], [2.16, 0.66, 50.92], [2.16, 0.66, 48.92], [-1.27, 4.62, 48.62], [-1.28, 4.63, 46.71], [2.15, 0.66, 45.73], [0.44, 5.62, 44.75], [0.44, 5.62, 42.83], [2.15, 0.66, 42.56], [0.44, 5.62, 40.6], [2.15, 0.66, 40.6], [2.15, 0.66, 38.65], [0.44, 5.62, 38.38], [0.44, 5.61, 36.46], [2.15, 0.66, 35.5], [-1.26, 4.61, 34.51], [-1.28, 4.62, 32.59], [2.15, 0.65, 32.35], [2.15, 4.62, 50.78], [5.59, 0.66, 50.92], [5.59, 0.66, 48.92], [2.16, 4.62, 48.62], [2.16, 4.63, 46.71], [5.59, 0.66, 45.73], [-2.99, 5.62, 44.75], [-2.99, 5.62, 42.83], [5.59, 0.66, 42.56], [-2.99, 5.62, 40.6], [5.58, 0.66, 40.6], [5.58, 0.66, 38.65], [-2.99, 5.62, 38.38], [-3.0, 5.61, 36.45], [5.58, 0.66, 35.49], [2.13, 4.61, 34.48], [2.15, 4.62, 32.54], [5.59, 0.66, 32.34]], "relaxed_positions_A": [[3.43, 1.98, 6.68], [3.43, 1.99, 8.58], [3.43, 3.82, 9.65], [1.84, 1.07, 9.65], [5.02, 1.07, 9.65], [-1.71, 2.98, 11.0], [1.71, 2.98, 11.0], [3.43, 0.0, 11.0], [0.0, 2.13, 12.35], [1.58, 4.88, 12.35], [-1.59, 4.88, 12.36], [0.0, 3.96, 13.42], [3.43, 1.98, 13.94], [0.0, 3.96, 15.32], [3.43, 1.98, 15.85], [3.43, 3.81, 16.9], [1.85, 1.07, 16.9], [5.02, 1.07, 16.9], [5.15, 2.97, 18.26], [1.72, 2.97, 18.26], [3.43, 0.0, 18.26], [0.0, 2.13, 19.62], [1.59, 4.88, 19.62], [-1.59, 4.88, 19.62], [0.0, 3.96, 20.68], [3.43, 1.98, 21.2], [0.0, 3.96, 22.58], [3.43, 1.98, 23.11], [3.42, 3.81, 24.16], [1.84, 1.08, 24.16], [5.02, 1.06, 24.15], [5.14, 2.97, 25.5], [1.7, 2.98, 25.54], [3.43, 0.01, 25.5], [-0.02, 2.14, 26.9], [1.56, 4.89, 26.91], [-1.63, 4.9, 26.81], [-0.08, 4.0, 27.92], [-0.38, 4.17, 29.81], [0.45, 1.64, 50.84], [0.45, 3.62, 50.98], [0.46, 3.62, 48.98], [0.46, 1.64, 48.68], [0.45, 1.64, 46.77], [0.45, 3.62, 45.79], [2.17, 2.63, 44.8], [2.17, 2.63, 42.89], [0.45, 3.62, 42.62], [2.17, 2.63, 40.66], [0.45, 3.62, 40.66], [0.45, 3.62, 38.71], [2.17, 2.63, 38.44], [2.17, 2.63, 36.52], [0.46, 3.62, 35.54], [0.45, 1.65, 34.54], [0.46, 1.64, 32.6], [0.46, 3.62, 32.36], [3.89, 1.64, 50.84], [3.89, 3.62, 50.98], [3.89, 3.62, 48.98], [3.89, 1.64, 48.68], [3.89, 1.64, 46.77], [3.89, 3.62, 45.79], [-1.26, 2.63, 44.8], [-1.26, 2.63, 42.89], [3.89, 3.62, 42.62], [-1.26, 2.63, 40.66], [3.88, 3.62, 40.66], [3.88, 3.62, 38.71], [-1.26, 2.63, 38.44], [-1.26, 2.63, 36.52], [3.88, 3.62, 35.54], [3.89, 1.64, 34.54], [3.89, 1.64, 32.6], [3.89, 3.63, 32.42], [-1.26, 4.61, 50.84], [2.17, 0.65, 50.98], [2.17, 0.65, 48.98], [-1.26, 4.61, 48.68], [-1.26, 4.61, 46.77], [2.17, 0.65, 45.79], [0.45, 5.6, 44.8], [0.45, 5.6, 42.89], [2.17, 0.65, 42.62], [0.45, 5.6, 40.66], [2.17, 0.65, 40.66], [2.17, 0.65, 38.71], [0.45, 5.6, 38.44], [0.46, 5.61, 36.52], [2.17, 0.65, 35.54], [-1.25, 4.61, 34.56], [-1.26, 4.61, 32.63], [2.17, 0.65, 32.42], [2.17, 4.61, 50.84], [5.6, 0.65, 50.98], [5.6, 0.65, 48.98], [2.17, 4.61, 48.68], [2.17, 4.61, 46.77], [5.6, 0.65, 45.79], [-2.98, 5.6, 44.8], [-2.98, 5.6, 42.89], [5.6, 0.65, 42.62], [-2.98, 5.6, 40.66], [5.6, 0.65, 40.66], [5.6, 0.65, 38.71], [-2.98, 5.6, 38.44], [-2.98, 5.61, 36.52], [5.6, 0.65, 35.54], [2.17, 4.61, 34.54], [2.18, 4.61, 32.6], [5.6, 0.65, 32.4]], "largest_force_eV_per_A": 0.019}, "notes_on_the_results": {"warnings": ["In the slab of Al₅C₃N, the elements' potentials have shifted from the bulk's by amounts that differ by 0.43 eV, and their mean places its edges."]}, "run_times": ["structure search with the learned potential PET-MAD and D3 (111 atoms): 305 s on 16 vCPUs (AMD EPYC).", "r²SCAN+rVV10 potentials and edges of a bulk crystal in our DFT code, 2 runs (13 to 18 atoms): 10 to 12 s each on 16 vCPUs (AMD EPYC, Intel Xeon).", "HSE06 band edges of a bulk crystal in our DFT code, 2 runs (13 to 18 atoms): 8 to 12 s each on 16 vCPUs (AMD EPYC).", "r²SCAN+rVV10 relaxation of a slab in our DFT code, 5 runs (39 to 111 atoms): 62 to 455 s each on 16 vCPUs (Intel Xeon).", "r²SCAN+rVV10 single point of a slab in our DFT code, 5 runs (39 to 111 atoms): 32 to 244 s each on 16 vCPUs (Intel Xeon)."]}